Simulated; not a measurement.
{"title": "Native point defects in LaSi2", "crystal": {"formula": "LaSi2", "structure": "ThSi2 type", "space group": "I4_1/amd (141)", "r²SCAN conventional cell's edges in Å, and its angles": [4.376, 4.376, 13.696, 90.0, 90.0, 90.0]}, "method": "Plane-wave PAW DFT in our DFT code, in a periodic cell of 96 sites, at the perfect crystal's lattice at 0 K, with no spin–orbit coupling or zero-point energy. The learned potential PET-MAD proposed the starting structures, and gives none of the values. Structures and vibrations are r²SCAN's, without spin, with 0.25 eV of Gaussian smearing and k-points about 0.25 Å⁻¹ apart. Energies are single points on an interpolated mesh that is three times as fine, extrapolated from 0.15 eV of smearing to none, each with a search for lower electronic and magnetic states at 0.36 Å⁻¹. PBEsol and RPBE take those structures, scaled to their own volumes of the crystal. The smooth cutoff's middle is 360 eV in r²SCAN and 360 eV in the others. Each energy is corrected to zero pressure, by r²SCAN's stress and bulk modulus. The vibrations of 2 higher forms were run separately, in 10 minutes on an H100, and aren't among its listed runs.", "lab_check": "This method missed its lab check. The main method differed from the measured values of 12 energies of vacancies' formation and migration by 12% on average; 5 elements' activation energies of self-diffusion by 3% on average; 5 elements' diffusion coefficients at high temperatures by a factor of 6.9 on average (all too low); 7 tracers' activation energies in compounds by 27% on average (5 too high); and 4 tracers' diffusion coefficients in compounds by a factor of 110 on average (all too low). Those are in Al, Co, Cu, Mo, MoSi2, Ni2Si, Ni3Al, NiAl, TiAl and W, and we found no firm value for Ru, Rh or Ir. Only the compounds' tracers were outside our limits. Compounds were taken as exactly stoichiometric, though a slight excess of one element can move their energies by more than these misses.", "our_tests": "In r²SCAN, in five or six crystals of high symmetry, cells of over twice the size moved 24 single defects' formation energies by 2% on average (0.13 eV at most), and 10 vacancies' barriers by 2% (0.08 eV). One of those cells' 9 searches for an interstitial missed its lowest form, by 0.2 eV. Denser k-points moved such energies by under 1% on average, and prefactors by up to threefold. A second search, on another potential, repeated 20 of 20 defects' barriers, and VASP's single points differed on 13 by under 1% on average (0.04 eV at most). A search can still miss a lower form or route. ", "about": "Defects are dilute and in equilibrium, which a real film may be far from at 400 °C or less. All methods take their entropies from r²SCAN's classical harmonic vibrations, with any under 1.0 THz raised to that, and with an even thermal expansion to first order. Electrons' and spins' entropies are left out. A compound's formation energies are effective ones: the slope of the Arrhenius plot of a defect's number at 300 °C, at a fixed composition, which is about zero for the defect that holds an excess. An excess of either element is held in solution, though a real crystal may shed it as another phase. Lengths are in Å, volumes in Å³, charges in e and moments in μB. Bader charges are rough, and are left out where the program found their basins unstable.", "search": "Each unlike site's vacancy or antisite was shaken, and an extra atom was tried in the holes and as dumbbells. DFT relaxed the lowest few of each. A compound's vacancy may fall lower by taking in an atom of the other element, which isn't sought here.", "supercell": [[8.7528, -8.7528, 0.0], [-8.7528, -8.7528, 0.0], [0.0, 0.0, -13.6957]], "perfect crystal, in r²SCAN": {"Si": {"mean Bader charge": -0.72, "mean Bader volume": 21.6}, "La": {"mean Bader charge": 1.43, "mean Bader volume": 22.4}}, "sets of far-apart defects that keep the composition, eV": {"the vacancies of one formula unit": {"r²SCAN": 2.26, "PBEsol": 2.97, "RPBE": 2.16}, "one antisite of each kind": {"r²SCAN": 7.36, "PBEsol": 7.06, "RPBE": 6.81}, "La's vacancy and interstitial": {"r²SCAN": 8.75, "PBEsol": 8.43, "RPBE": 8.09}, "Si's vacancy and interstitial": {"r²SCAN": 3.32, "PBEsol": 3.32, "RPBE": 3.0}}, "defects": [{"defect": "La vacancy", "stoichiometric": {"effective formation energy, eV": {"r²SCAN": 0.75, "PBEsol": 0.91, "RPBE": 0.72}, "log10 of its share of the sites at 400 °C": {"r²SCAN": -6.1, "PBEsol": -8.2, "RPBE": -5.9}}, "0.2 at.% more La": {"effective formation energy, eV": {"r²SCAN": 2.26, "PBEsol": 2.97, "RPBE": 2.16}, "log10 of its share of the sites at 400 °C": {"r²SCAN": -13.3, "PBEsol": -18.6, "RPBE": -12.5}}, "0.2 at.% more Si": {"effective formation energy, eV": {"r²SCAN": -0.01, "PBEsol": 0.14, "RPBE": -0.05}, "log10 of its share of the sites at 400 °C": {"r²SCAN": -2.5, "PBEsol": -4.6, "RPBE": -2.7}}, "r²SCAN relaxation volume": -7.0, "in r²SCAN": {"parts": [{"part": "La vacancy", "neighbours": {"Si": "4 at 3.09, 8 at 3.28"}, "neighbours in the perfect cell": {"Si": "4 at 3.14, 8 at 3.31"}, "neighbours' mean Bader charges": {"Si": -0.6}}]}, "structure": {"elements, in order": "Si64La31", "positions": [[-2.1878, -8.8174, -2.2512], [-2.1887, -10.9411, -5.6773], [-2.1889, -8.7339, -4.579], [-2.189, -10.941, -8.018], [0.0178, -10.9412, -9.1176], [-0.0097, -13.1032, -12.5318], [-0.0683, -10.9412, -11.4461], [-0.0257, -13.119, -1.1622], [2.1606, -8.7515, -2.2479], [2.1815, -10.9409, -5.6679], [2.1848, -8.7494, -4.5872], [2.1946, -10.9411, -8.0047], [2.1612, -13.131, -2.2479], [-6.5648, -6.5647, -5.6772], [2.1834, -13.1324, -4.5872], [-6.5656, -6.5645, -8.0176], [-4.3808, -6.568, -9.1079], [-4.3642, -8.7783, -12.533], [-4.3784, -6.5919, -11.447], [-4.3488, -8.7641, -1.1634], [-2.1868, -4.3796, -2.248], [-2.1879, -6.5563, -5.6921], [-2.1887, -4.3701, -4.5901], [-2.1886, -6.5705, -8.0286], [0.0033, -6.5682, -9.1089], [-0.0112, -8.7806, -12.5338], [0.0021, -6.5931, -11.4481], [-0.0265, -8.7643, -1.1641], [2.2172, -4.3778, -2.248], [2.1878, -6.5648, -5.6778], [2.1918, -4.38, -4.5871], [2.1877, -6.5645, -8.0181], [4.3724, -6.5619, -9.1087], [4.3786, -8.7394, -12.5268], [4.3748, -6.5362, -11.4476], [4.3639, -8.7537, -1.1688], [-2.1876, -13.0623, -2.2501], [6.564, -6.5726, -5.6911], [-2.1879, -13.1475, -4.5782], [6.5637, -6.5585, -8.0277], [4.3815, -10.9409, -9.1057], [-4.3734, -4.3891, -12.5269], [4.3735, -10.9405, -11.4479], [-4.3883, -4.3748, -1.1689], [6.5651, -8.7501, -2.248], [-2.1888, -2.1882, -5.6784], [6.5638, -8.7591, -4.59], [-2.1897, -2.188, -8.0165], [-0.0075, -2.1887, -9.1054], [-0.0005, -4.3896, -12.5267], [0.0036, -2.1884, -11.4478], [0.0143, -4.3747, -1.1687], [-6.5361, -8.7509, -2.2482], [2.1941, -2.1885, -5.668], [-6.5615, -8.7497, -4.5874], [2.1793, -2.1884, -8.0044], [-4.3961, -10.9404, -9.1168], [4.3894, -4.3486, -12.5323], [-4.31, -10.9397, -11.4453], [4.4046, -4.3643, -1.1627], [0.0027, -15.3143, -9.108], [-0.0006, 0.0127, -12.5268], [0.0021, -15.2901, -11.4472], [0.0139, -0.0012, -1.1689], [-0.0199, -10.942, -3.3987], [-0.0009, -13.1295, -6.848], [2.195, -13.1281, -10.2715], [2.1941, -10.9411, 0.0023], [4.3715, -10.9411, -3.4196], [-6.5638, -6.5645, 0.0003], [-4.3744, -6.5582, -3.4241], [-4.3773, -8.7521, -6.8478], [-2.1885, -8.7727, -10.2969], [-2.1874, -6.559, -0.0018], [-0.0009, -6.5582, -3.4243], [-0.0003, -8.7525, -6.8479], [2.1938, -8.754, -10.2722], [2.1891, -6.5645, 0.0], [4.3776, -6.5708, -3.4237], [4.3755, -8.7535, -6.8479], [6.5646, -8.7481, -10.2756], [6.5652, -6.5696, -0.002], [-0.0012, -15.3239, -3.4239], [-4.3772, -4.376, -6.8476], [-2.1883, -4.3807, -10.2756], [-2.187, -2.1882, 0.0], [0.005, -2.1881, -3.4198], [-0.0004, -4.3761, -6.8477], [2.1816, -4.3751, -10.2717], [2.1841, -2.1877, 0.0018], [-4.3566, -10.9407, -3.3995], [4.3758, -4.3772, -6.848], [-2.1883, -13.1092, -10.2966], [-0.0008, -0.0007, -6.8475], [-6.571, -8.7543, -10.2717]]}}, {"defect": "Si vacancy", "stoichiometric": {"effective formation energy, eV": {"r²SCAN": 0.75, "PBEsol": 1.03, "RPBE": 0.72}, "log10 of its share of the sites at 400 °C": {"r²SCAN": -5.8, "PBEsol": -7.4, "RPBE": -5.5}}, "0.2 at.% more La": {"effective formation energy, eV": {"r²SCAN": 0.0, "PBEsol": 0.0, "RPBE": 0.0}, "log10 of its share of the sites at 400 °C": {"r²SCAN": -2.2, "PBEsol": -2.2, "RPBE": -2.2}}, "0.2 at.% more Si": {"effective formation energy, eV": {"r²SCAN": 1.14, "PBEsol": 1.41, "RPBE": 1.11}, "log10 of its share of the sites at 400 °C": {"r²SCAN": -7.6, "PBEsol": -9.2, "RPBE": -7.1}}, "r²SCAN relaxation volume": -5.5, "in r²SCAN": {"parts": [{"part": "Si vacancy", "neighbours": {"Si": "1 at 2.25, 2 at 2.38"}, "neighbours in the perfect cell": {"Si": "1 at 2.34, 2 at 2.44"}, "neighbours' mean Bader charges": {"Si": -0.81}}]}, "structure": {"elements, in order": "Si63La32", "positions": [[-2.1882, -10.8476, -5.6971], [-2.189, -8.7526, -4.5051], [-2.1882, -10.9549, -8.0377], [0.0091, -10.9386, -9.1043], [-0.006, -13.1195, -12.527], [-0.0011, -10.9281, -11.4412], [-0.0016, -13.119, -1.1659], [2.1364, -8.7523, -2.2459], [2.195, -10.941, -5.6781], [2.1991, -8.7529, -4.5829], [2.2001, -10.9451, -8.0151], [2.1883, -13.1289, -2.2532], [-6.5712, -6.565, -5.6783], [2.1882, -13.1292, -4.5908], [-6.5761, -6.5608, -8.0152], [-4.3852, -6.5674, -9.1046], [-4.4112, -8.7526, -12.5184], [-4.3754, -6.5776, -11.4415], [-4.2982, -8.7522, -1.1583], [-2.1882, -4.4534, -2.274], [-2.1882, -6.6582, -5.6971], [-2.188, -4.4318, -4.6184], [-2.188, -6.5507, -8.0376], [0.009, -6.5671, -9.1044], [0.0343, -8.7529, -12.518], [-0.0012, -6.5779, -11.4413], [-0.0779, -8.7534, -1.1578], [2.188, -4.3763, -2.2529], [2.1946, -6.5648, -5.6779], [2.1879, -4.3765, -4.5906], [2.1997, -6.5606, -8.0149], [4.383, -6.5625, -9.1042], [4.3814, -8.7528, -12.5278], [4.3817, -6.5598, -11.4439], [4.3406, -8.7526, -1.1663], [-2.1884, -13.053, -2.2738], [6.5644, -6.5389, -5.6709], [-2.1883, -13.0737, -4.6181], [6.5645, -6.565, -8.0088], [4.3833, -10.9432, -9.1044], [-4.3702, -4.386, -12.5267], [4.3821, -10.9456, -11.4441], [-4.3745, -4.3867, -1.1657], [6.5652, -8.7528, -2.2558], [-2.1886, -2.2137, -5.6706], [6.5644, -8.7526, -4.5938], [-2.1882, -2.1877, -8.0085], [-0.0068, -2.1903, -9.1043], [-0.0058, -4.386, -12.5264], [-0.0056, -2.1929, -11.4441], [-0.0018, -4.3869, -1.1654], [-6.5131, -8.7519, -2.2463], [2.1812, -2.1883, -5.6782], [-6.5759, -8.7531, -4.5832], [2.1764, -2.1921, -8.0152], [-4.3855, -10.9388, -9.1046], [4.3823, -4.3667, -12.5267], [-4.3755, -10.9278, -11.4416], [4.3779, -4.366, -1.1657], [-0.0066, -15.3155, -9.1044], [-0.005, 0.0001, -12.5279], [-0.0057, -15.3124, -11.4441], [0.0369, 0.0, -1.1664], [-2.1883, -10.9144, 0.0081], [0.0209, -10.9321, -3.4372], [-0.002, -13.1261, -6.8566], [2.1883, -13.1293, -10.2712], [2.1901, -10.9447, 0.0099], [4.378, -10.9511, -3.4189], [-6.5663, -6.5606, 0.0098], [-4.3975, -6.5735, -3.4374], [-4.3762, -8.7529, -6.8552], [-2.1883, -8.7529, -10.2765], [-2.1881, -6.5911, 0.0082], [0.0207, -6.5738, -3.4371], [-0.0004, -8.7529, -6.855], [2.2082, -8.7529, -10.255], [2.19, -6.5608, 0.01], [4.378, -6.5544, -3.4189], [4.3851, -8.7528, -6.8445], [6.5646, -8.7528, -10.272], [6.5646, -6.5543, -0.0149], [-0.0017, -15.3071, -3.4191], [-4.3744, -4.3798, -6.8566], [-2.1882, -4.3756, -10.2756], [-2.1881, -2.1984, -0.015], [-0.0018, -2.1984, -3.4189], [-0.0021, -4.3796, -6.8566], [2.1881, -4.3765, -10.2711], [2.1863, -2.1918, 0.0097], [-4.3976, -10.9318, -3.4371], [4.3782, -4.3732, -6.8565], [-2.1883, -13.13, -10.2756], [-0.009, -0.0001, -6.8446], [-6.5846, -8.7529, -10.2552]]}}, {"defect": "La on Si's site", "stoichiometric": {"effective formation energy, eV": {"r²SCAN": 5.86, "PBEsol": 5.91, "RPBE": 5.52}, "log10 of its share of the sites at 400 °C": {"r²SCAN": -40.5, "PBEsol": -39.5, "RPBE": -37.9}}, "0.2 at.% more La": {"effective formation energy, eV": {"r²SCAN": 3.59, "PBEsol": 2.82, "RPBE": 3.36}, "log10 of its share of the sites at 400 °C": {"r²SCAN": -29.7, "PBEsol": -23.9, "RPBE": -27.9}}, "0.2 at.% more Si": {"effective formation energy, eV": {"r²SCAN": 7.0, "PBEsol": 7.06, "RPBE": 6.67}, "log10 of its share of the sites at 400 °C": {"r²SCAN": -45.8, "PBEsol": -44.9, "RPBE": -42.6}}, "r²SCAN relaxation volume": 24.6, "in r²SCAN": {"parts": [{"part": "La on Si's site", "neighbours": {"Si": "1 at 2.72, 2 at 2.83, 1 at 3.29, 1 at 3.37", "La": "1 at 3.00, 2 at 3.02"}, "Bader charge": 0.77, "Bader volume": 22.6}], "other atoms far off any site, with that distance": [["La", 0.98]]}, "structure": {"elements, in order": "Si63La33", "positions": [[-2.1883, -10.8352, -5.5978], [-2.1886, -8.4776, -4.8432], [-2.1882, -10.9505, -7.9749], [0.0097, -10.9503, -9.0672], [0.0145, -13.1368, -12.5106], [0.0595, -10.9455, -11.397], [0.0336, -13.1415, -1.157], [2.2365, -8.7594, -2.2676], [2.28, -10.9477, -5.711], [2.2193, -8.7512, -4.6128], [2.2087, -10.9421, -8.0351], [2.2448, -13.1771, -2.2526], [-6.5723, -6.5741, -5.6931], [2.2623, -13.1617, -4.6041], [-6.5839, -6.5443, -8.0249], [-4.4032, -6.559, -9.1238], [-4.4123, -8.7676, -12.466], [-4.3825, -6.5792, -11.4469], [-4.4771, -8.6922, -1.1095], [-2.1883, -4.4807, -2.2701], [-2.1881, -6.4249, -5.8326], [-2.1882, -4.3518, -4.6165], [-2.1884, -6.5431, -8.1354], [0.0267, -6.559, -9.1236], [0.0357, -8.7673, -12.466], [0.0062, -6.579, -11.4467], [0.1012, -8.6918, -1.1095], [2.1315, -4.4245, -2.2526], [2.196, -6.5741, -5.693], [2.1143, -4.4087, -4.6041], [2.2075, -6.5443, -8.0248], [4.3858, -6.5464, -9.0912], [4.3848, -8.7511, -12.5198], [4.3864, -6.562, -11.427], [4.3777, -8.7498, -1.1569], [-2.1882, -13.0028, -2.2218], [6.5646, -6.5333, -5.6628], [-2.1881, -13.086, -4.5705], [6.5646, -6.5522, -7.9998], [4.3863, -10.9333, -9.1288], [-4.3707, -4.3994, -12.5303], [4.3939, -10.9495, -11.4621], [-4.348, -4.4069, -1.167], [6.5645, -8.7357, -2.2621], [-2.1882, -2.1814, -5.6943], [6.5646, -8.7412, -4.599], [-2.1882, -2.1868, -8.0314], [-0.01, -2.1806, -9.1287], [-0.0056, -4.3994, -12.5303], [-0.0175, -2.1967, -11.4619], [-0.0286, -4.4069, -1.167], [-6.6126, -8.7594, -2.2676], [2.0965, -2.1948, -5.7109], [-6.5956, -8.7513, -4.6129], [2.1678, -2.1893, -8.035], [-4.386, -10.9504, -9.0672], [4.3618, -4.3841, -12.5107], [-4.4361, -10.9456, -11.397], [4.3428, -4.3889, -1.157], [-0.0095, -15.2992, -9.0912], [-0.0085, 0.0016, -12.5199], [-0.01, -15.3149, -11.4271], [-0.0011, 0.0029, -1.157], [-2.1886, -11.0603, 0.26], [0.2996, -11.0697, -3.4807], [0.0069, -13.1168, -6.8236], [2.1981, -13.127, -10.2717], [2.2175, -10.9618, 0.0112], [4.4092, -10.9598, -3.4206], [-6.583, -6.5733, 0.0233], [-4.3963, -6.5776, -3.4657], [-4.4042, -8.7379, -6.8895], [-2.1882, -8.7703, -10.26], [-2.1882, -6.629, 0.02], [0.0199, -6.5775, -3.4657], [0.0276, -8.738, -6.8892], [2.2215, -8.7469, -10.2466], [2.2067, -6.5734, 0.0234], [4.3773, -6.5516, -3.4167], [4.4001, -8.7475, -6.8587], [6.5646, -8.7428, -10.2745], [6.5646, -6.5511, -0.0041], [-0.0008, -15.3044, -3.4166], [-4.3683, -4.3556, -6.8917], [-2.1882, -4.3676, -10.3117], [-2.1882, -2.1978, -0.024], [-0.0328, -2.2069, -3.4206], [-0.0081, -4.3556, -6.8915], [2.1782, -4.3743, -10.2716], [2.1587, -2.209, 0.0113], [-4.6757, -11.0694, -3.4804], [4.3696, -4.3641, -6.8236], [-2.1882, -13.1374, -10.2395], [-0.0237, 0.0053, -6.8587], [-6.598, -8.747, -10.2467], [-2.1879, -9.7163, -2.4211]]}}, {"defect": "Si on La's site", "stoichiometric": {"effective formation energy, eV": {"r²SCAN": 1.5, "PBEsol": 1.15, "RPBE": 1.29}, "log10 of its share of the sites at 400 °C": {"r²SCAN": -9.3, "PBEsol": -8.1, "RPBE": -7.8}}, "0.2 at.% more La": {"effective formation energy, eV": {"r²SCAN": 3.76, "PBEsol": 4.24, "RPBE": 3.45}, "log10 of its share of the sites at 400 °C": {"r²SCAN": -20.1, "PBEsol": -23.6, "RPBE": -17.8}}, "0.2 at.% more Si": {"effective formation energy, eV": {"r²SCAN": 0.36, "PBEsol": 0.0, "RPBE": 0.14}, "log10 of its share of the sites at 400 °C": {"r²SCAN": -4.0, "PBEsol": -2.7, "RPBE": -3.1}}, "r²SCAN relaxation volume": -3.3, "in r²SCAN": {"parts": [{"part": "Si on La's site", "neighbours": {"Si": "1 at 2.58, 2 at 2.60, 2 at 2.85, 2 at 3.18"}, "Bader charge": -0.05, "Bader volume": 22.0}], "other atoms far off any site, with that distance": [["Si", 1.12]]}, "structure": {"elements, in order": "Si65La31", "positions": [[-2.1882, -8.8236, -2.2452], [-2.1881, -10.9509, -5.6745], [-2.1883, -8.7445, -4.5749], [-2.1879, -10.9276, -8.0183], [0.0261, -10.926, -9.1051], [-0.0245, -13.1111, -12.5436], [-0.0556, -10.9184, -11.4362], [0.0411, -13.1634, -1.1856], [2.1592, -8.7483, -2.2481], [2.1814, -10.9368, -5.6604], [2.1901, -8.7484, -4.5826], [2.1948, -10.929, -7.9961], [2.2024, -13.1365, -2.2644], [-6.5669, -6.5621, -5.6799], [2.1916, -13.1319, -4.6009], [-6.5711, -6.5603, -8.0201], [-4.3845, -6.5626, -9.1074], [-4.372, -8.7678, -12.5301], [-4.3851, -6.5859, -11.4429], [-4.3468, -8.7659, -1.159], [-2.1883, -4.3863, -2.2544], [-2.1882, -6.5624, -5.6941], [-2.1884, -4.373, -4.5955], [-2.1881, -6.5692, -8.0322], [0.0081, -6.5626, -9.1075], [-0.0044, -8.7682, -12.5301], [0.0088, -6.586, -11.4431], [-0.0296, -8.7657, -1.159], [2.1736, -4.3835, -2.2648], [2.1905, -6.562, -5.6798], [2.1847, -4.3789, -4.6012], [2.1947, -6.5602, -8.02], [4.3796, -6.5592, -9.1084], [4.3747, -8.7526, -12.5335], [4.3719, -6.5499, -11.4503], [4.3639, -8.7557, -1.1752], [-2.1891, -13.0769, -2.1687], [6.5648, -6.5507, -5.7035], [-2.1883, -13.144, -4.5686], [6.5648, -6.5648, -8.0428], [4.3786, -10.9387, -9.1029], [-4.391, -4.3895, -12.5199], [4.3682, -10.9439, -11.4449], [-4.377, -4.3789, -1.1629], [6.5645, -8.7702, -2.2586], [-2.1883, -2.184, -5.6797], [6.5645, -8.7459, -4.5965], [-2.1882, -2.1829, -8.02], [-0.0023, -2.1859, -9.103], [0.0146, -4.3894, -12.5198], [0.0083, -2.191, -11.4449], [0.0004, -4.3788, -1.163], [-6.5357, -8.7484, -2.2482], [2.1948, -2.1839, -5.6607], [-6.5666, -8.7485, -4.5827], [2.1818, -2.1762, -7.9964], [-4.4022, -10.926, -9.1057], [4.4011, -4.3587, -12.543], [-4.3207, -10.918, -11.4367], [4.334, -4.4111, -1.185], [-0.0031, -15.3118, -9.1089], [0.0017, 0.0003, -12.5336], [0.0045, -15.3023, -11.4507], [0.0123, -0.0031, -1.1754], [-2.1889, -12.0408, 0.1904], [-0.0242, -10.9587, -3.3886], [-0.0085, -13.1223, -6.8497], [2.1719, -13.1158, -10.2676], [2.189, -10.9445, 0.0009], [4.3773, -10.9435, -3.4231], [-6.5702, -6.5619, -0.0019], [-4.3686, -6.5633, -3.4284], [-4.3774, -8.7512, -6.8401], [-2.188, -8.7662, -10.3022], [-2.1883, -6.5596, 0.0006], [-0.0079, -6.5631, -3.4284], [0.0011, -8.7511, -6.8399], [2.1995, -8.7464, -10.2691], [2.1942, -6.5615, -0.0019], [4.3927, -6.5591, -3.4283], [4.3814, -8.748, -6.8461], [6.5646, -8.7527, -10.2859], [6.5648, -6.5951, -0.0051], [-0.0159, -15.3123, -3.4285], [-4.3754, -4.3723, -6.8511], [-2.1883, -4.3778, -10.2765], [-2.1882, -2.2013, 0.0016], [-0.0011, -2.1908, -3.4233], [-0.0011, -4.3722, -6.8513], [2.2045, -4.3628, -10.2673], [2.1877, -2.1917, 0.0007], [-4.3522, -10.959, -3.3887], [4.3851, -4.3695, -6.8499], [-2.1878, -13.093, -10.2895], [-0.0051, 0.0047, -6.8463], [-6.5758, -8.7465, -10.2691]]}}, {"defect": "La on Si's site and Si interstitial, which the La interstitial can turn into", "stoichiometric": {"effective formation energy, eV": {"r²SCAN": 7.15, "PBEsol": 6.99, "RPBE": 6.6}, "log10 of its share of the sites at 400 °C": {"r²SCAN": -48.7, "PBEsol": -46.6, "RPBE": -44.6}}, "0.2 at.% more La": {"effective formation energy, eV": {"r²SCAN": 5.64, "PBEsol": 4.93, "RPBE": 5.16}, "log10 of its share of the sites at 400 °C": {"r²SCAN": -41.6, "PBEsol": -36.3, "RPBE": -38.0}}, "0.2 at.% more Si": {"effective formation energy, eV": {"r²SCAN": 7.91, "PBEsol": 7.76, "RPBE": 7.37}, "log10 of its share of the sites at 400 °C": {"r²SCAN": -52.3, "PBEsol": -50.2, "RPBE": -47.8}}, "r²SCAN relaxation volume": 47.6, "in r²SCAN": {"parts": [{"part": "La on Si's site", "neighbours": {"Si": "1 at 2.78, 2 at 2.82, 1 at 2.85, 1 at 3.34, 1 at 3.49", "La": "2 at 3.05, 1 at 3.12"}, "Bader charge": 0.89, "Bader volume": 21.9}, {"part": "Si interstitial", "neighbours": {"Si": "2 at 2.42, 2 at 2.73", "La": "1 at 2.75, 1 at 2.76, 1 at 2.85, 1 at 2.99"}, "Bader charge": -0.64, "Bader volume": 17.9}], "the parts' distances from each other, from an antisite's lattice site": [2.67], "other atoms far off any site, with that distance": [["La", 1.06], ["La", 0.74]]}, "structure": {"elements, in order": "Si64La33", "positions": [[-2.1882, -10.852, -5.6077], [-2.1882, -8.5236, -4.7405], [-2.1882, -10.9764, -7.9791], [-0.0018, -10.9714, -9.0711], [0.1065, -13.2588, -12.4902], [0.0436, -11.0164, -11.3981], [0.0773, -13.2239, -1.1683], [2.2035, -8.7648, -2.266], [2.2674, -10.9535, -5.7114], [2.1861, -8.7584, -4.6081], [2.1887, -10.9455, -8.0243], [2.238, -13.1756, -2.2663], [-6.5494, -6.5838, -5.6882], [2.2603, -13.1617, -4.618], [-6.5613, -6.5664, -8.0089], [-4.388, -6.5632, -9.1031], [-4.4406, -8.7091, -12.4196], [-4.3923, -6.4867, -11.4203], [-4.4383, -8.5956, -1.1042], [-2.1883, -4.3435, -2.3266], [-2.1883, -6.4712, -5.7882], [-2.1882, -4.3401, -4.6502], [-2.1882, -6.5449, -8.1022], [0.0115, -6.5632, -9.1031], [0.0641, -8.709, -12.4196], [0.0159, -6.4866, -11.4203], [0.0617, -8.5957, -1.1043], [2.1383, -4.4228, -2.2663], [2.173, -6.5838, -5.6882], [2.116, -4.409, -4.618], [2.1848, -6.5664, -8.009], [4.3642, -6.576, -9.0676], [4.3408, -8.7617, -12.5345], [4.3641, -6.631, -11.3935], [4.3519, -8.7435, -1.1714], [-2.1882, -13.1564, -2.3037], [6.5646, -6.5635, -5.684], [-2.1883, -13.1092, -4.6203], [6.5646, -6.5877, -8.0104], [4.3702, -10.9252, -9.105], [-4.4234, -4.3, -12.5245], [4.3695, -10.9125, -11.4329], [-4.3846, -4.3013, -1.1755], [6.5645, -8.7412, -2.2616], [-2.1883, -2.1741, -5.7106], [6.5645, -8.7508, -4.5975], [-2.1882, -2.1794, -8.0365], [0.0061, -2.1725, -9.1051], [0.0469, -4.2999, -12.5246], [0.0068, -2.1597, -11.433], [0.0081, -4.3013, -1.1756], [-6.5799, -8.7649, -2.2661], [2.1088, -2.2007, -5.7115], [-6.5626, -8.7584, -4.6082], [2.1876, -2.1927, -8.0243], [-4.3747, -10.9714, -9.071], [4.27, -4.506, -12.4903], [-4.4199, -11.0165, -11.398], [4.2991, -4.471, -1.1683], [0.0121, -15.3288, -9.0676], [0.0355, -0.0089, -12.5346], [0.0122, -15.3838, -11.3935], [0.0243, 0.0093, -1.1715], [-2.1882, -8.879, 0.408], [-2.1881, -11.638, 0.2492], [0.293, -11.1, -3.5051], [0.0212, -13.1397, -6.832], [2.206, -13.1361, -10.2345], [2.1692, -10.9512, 0.0126], [4.3986, -10.9282, -3.4434], [-6.552, -6.5691, 0.0263], [-4.3796, -6.5349, -3.4537], [-4.3777, -8.7522, -6.8772], [-2.1883, -8.7926, -10.2952], [-2.1882, -6.1579, 0.0256], [0.0031, -6.5349, -3.4537], [0.0013, -8.7522, -6.8772], [2.176, -8.7607, -10.2409], [2.1755, -6.5691, 0.0262], [4.3652, -6.5798, -3.4418], [4.3832, -8.758, -6.8484], [6.5645, -8.7595, -10.2711], [6.5645, -6.6378, 0.0053], [0.0111, -15.3326, -3.4418], [-4.3688, -4.3617, -6.8844], [-2.1882, -4.3318, -10.2896], [-2.1883, -2.133, -0.0134], [-0.0223, -2.1755, -3.4434], [-0.0077, -4.3617, -6.8845], [2.1704, -4.3834, -10.2346], [2.2072, -2.1984, 0.0125], [-4.6696, -11.1, -3.5052], [4.3551, -4.387, -6.832], [-2.1882, -13.1989, -10.2251], [-0.0069, -0.0053, -6.8484], [-6.5525, -8.7607, -10.2409], [-2.1884, -9.8141, -2.279]]}}, {"defect": "La on Si's site and Si interstitial, which the La interstitial can turn into", "stoichiometric": {"effective formation energy, eV": {"r²SCAN": 7.3, "PBEsol": 7.27, "RPBE": 6.73}, "log10 of its share of the sites at 400 °C": {"r²SCAN": -49.6, "PBEsol": -48.4, "RPBE": -45.3}}, "0.2 at.% more La": {"effective formation energy, eV": {"r²SCAN": 5.8, "PBEsol": 5.21, "RPBE": 5.29}, "log10 of its share of the sites at 400 °C": {"r²SCAN": -42.4, "PBEsol": -38.0, "RPBE": -38.6}}, "0.2 at.% more Si": {"effective formation energy, eV": {"r²SCAN": 8.07, "PBEsol": 8.03, "RPBE": 7.5}, "log10 of its share of the sites at 400 °C": {"r²SCAN": -53.1, "PBEsol": -51.9, "RPBE": -48.4}}, "r²SCAN relaxation volume": 52.4, "in r²SCAN": {"parts": [{"part": "La on Si's site", "neighbours": {"Si": "1 at 2.76, 2 at 2.78, 1 at 2.99, 2 at 3.31", "La": "1 at 2.99, 1 at 3.13"}, "Bader charge": 0.91, "Bader volume": 22.4}, {"part": "Si interstitial", "neighbours": {"Si": "1 at 2.36, 1 at 2.54, 1 at 2.79, 1 at 2.89", "La": "2 at 2.75, 1 at 2.76, 1 at 2.97"}, "Bader charge": -0.75, "Bader volume": 18.7}], "the parts' distances from each other, from an antisite's lattice site": [2.34], "other atoms far off any site, with that distance": [["La", 0.81]]}}, {"defect": "La interstitial", "stoichiometric": {"effective formation energy, eV": {"r²SCAN": 7.99, "PBEsol": 7.52, "RPBE": 7.37}, "log10 of its share of the sites at 400 °C": {"r²SCAN": -54.2, "PBEsol": -49.8, "RPBE": -49.6}}, "0.2 at.% more La": {"effective formation energy, eV": {"r²SCAN": 6.48, "PBEsol": 5.46, "RPBE": 5.93}, "log10 of its share of the sites at 400 °C": {"r²SCAN": -47.1, "PBEsol": -39.4, "RPBE": -42.9}}, "0.2 at.% more Si": {"effective formation energy, eV": {"r²SCAN": 8.75, "PBEsol": 8.29, "RPBE": 8.14}, "log10 of its share of the sites at 400 °C": {"r²SCAN": -57.8, "PBEsol": -53.4, "RPBE": -52.7}}, "r²SCAN relaxation volume": 39.4, "in r²SCAN": {"parts": [{"part": "La interstitial", "neighbours": {"Si": "2 at 2.80, 2 at 3.14, 1 at 3.16, 4 at 3.20", "La": "1 at 2.89, 2 at 2.94"}, "Bader charge": 0.82, "Bader volume": 20.2}], "other atoms far off any site, with that distance": [["Si", 0.61], ["Si", 0.6]]}}, {"defect": "Si interstitial", "stoichiometric": {"effective formation energy, eV": {"r²SCAN": 2.57, "PBEsol": 2.29, "RPBE": 2.28}, "log10 of its share of the sites at 400 °C": {"r²SCAN": -16.9, "PBEsol": -15.3, "RPBE": -14.7}}, "0.2 at.% more La": {"effective formation energy, eV": {"r²SCAN": 3.32, "PBEsol": 3.32, "RPBE": 3.0}, "log10 of its share of the sites at 400 °C": {"r²SCAN": -20.5, "PBEsol": -20.5, "RPBE": -18.1}}, "0.2 at.% more Si": {"effective formation energy, eV": {"r²SCAN": 2.19, "PBEsol": 1.91, "RPBE": 1.89}, "log10 of its share of the sites at 400 °C": {"r²SCAN": -15.1, "PBEsol": -13.5, "RPBE": -13.2}}, "r²SCAN relaxation volume": 23.9, "in r²SCAN": {"parts": [{"part": "Si interstitial", "neighbours": {"Si": "2 at 2.38, 1 at 2.55, 2 at 2.75", "La": "2 at 2.71, 1 at 2.96"}, "Bader charge": -0.61, "Bader volume": 17.1}]}, "structure": {"elements, in order": "Si65La32", "positions": [[-2.1882, -8.7236, -2.2467], [-2.1881, -10.9408, -5.7133], [-2.1882, -8.7692, -4.5853], [-2.1883, -10.9409, -8.1627], [0.0442, -10.941, -9.1169], [0.0103, -13.2139, -12.5344], [0.0571, -10.9403, -11.492], [-0.0066, -13.1445, -1.1713], [2.1717, -8.7543, -2.2674], [2.155, -10.941, -5.6729], [2.1576, -8.7536, -4.5964], [2.1765, -10.941, -8.0092], [2.1716, -13.1278, -2.2675], [-6.5646, -6.5646, -5.6683], [2.1576, -13.1285, -4.5965], [-6.5647, -6.5646, -7.9991], [-4.4151, -6.4723, -9.0832], [-4.3868, -8.6676, -12.5345], [-4.433, -6.4665, -11.4414], [-4.3698, -8.7376, -1.1713], [-2.1882, -4.3587, -2.2395], [-2.1881, -6.5515, -5.6267], [-2.1881, -4.3631, -4.5664], [-2.1882, -6.4365, -7.9347], [0.0387, -6.4723, -9.0832], [0.0106, -8.6675, -12.5344], [0.0567, -6.4664, -11.4414], [-0.0065, -8.7377, -1.1712], [2.2049, -4.375, -2.2675], [2.1883, -6.5647, -5.6683], [2.2189, -4.3757, -4.5965], [2.1883, -6.5646, -7.9991], [4.338, -6.6571, -9.0832], [4.3592, -8.7978, -12.5502], [4.3198, -6.6625, -11.4415], [4.3611, -8.7675, -1.1869], [-2.1882, -13.1584, -2.2467], [6.5647, -6.5777, -5.6265], [-2.1882, -13.1126, -4.5853], [6.5646, -6.6929, -7.9345], [4.3538, -10.9411, -9.0902], [-4.3937, -4.3314, -12.5503], [4.3401, -10.941, -11.4292], [-4.3917, -4.3618, -1.187], [6.5646, -8.7707, -2.2393], [-2.1881, -2.1883, -5.674], [6.5647, -8.7663, -4.5663], [-2.1881, -2.1883, -8.0121], [0.0228, -2.1883, -9.0903], [0.0175, -4.3314, -12.5503], [0.0364, -2.1883, -11.4292], [0.0154, -4.3617, -1.187], [-6.548, -8.7544, -2.2674], [2.2215, -2.1882, -5.6729], [-6.534, -8.7536, -4.5965], [2.2, -2.1881, -8.0092], [-4.4206, -10.9412, -9.117], [4.3664, -4.4609, -12.5344], [-4.4337, -10.9404, -11.492], [4.383, -4.3918, -1.1712], [0.0385, -15.4099, -9.0833], [0.0174, -0.0451, -12.5502], [0.0566, -15.4154, -11.4415], [0.0154, -0.0148, -1.1869], [-2.1883, -10.9413, 2.9807], [-0.0246, -10.941, -3.418], [-0.0338, -13.134, -6.8683], [2.1719, -13.1318, -10.2756], [2.1547, -10.9411, -0.013], [4.3604, -10.9411, -3.43], [-6.5646, -6.5646, -0.0272], [-4.3824, -6.5541, -3.4218], [-4.3428, -8.748, -6.8683], [-2.1881, -8.2704, -10.2594], [-2.1882, -6.5182, 0.0041], [0.0061, -6.5541, -3.4217], [-0.0337, -8.7481, -6.8683], [2.1722, -8.75, -10.2756], [2.1883, -6.5645, -0.0272], [4.3704, -6.5753, -3.4217], [4.3646, -8.7829, -6.817], [6.5646, -8.8181, -10.2734], [6.5646, -6.611, 0.0042], [0.006, -15.3281, -3.4216], [-4.3882, -4.3464, -6.8171], [-2.1881, -4.3112, -10.2734], [-2.1881, -2.1884, 0.0028], [0.0161, -2.1883, -3.43], [0.0119, -4.3465, -6.8171], [2.2045, -4.379, -10.2756], [2.2219, -2.1883, -0.013], [-4.3518, -10.941, -3.4179], [4.4102, -4.3812, -6.8683], [-2.1881, -13.6119, -10.2593], [0.0119, -0.03, -6.817], [-6.5485, -8.7501, -10.2756], [-2.1882, -10.9412, 0.0176]]}}], "run_times": ["r²SCAN relaxation of the crystal, and its stresses in each functional, in our DFT code (6 atoms): 198 s on 16 vCPUs (AMD EPYC).", "r²SCAN relaxation in our DFT code, 9 runs (95 to 97 atoms): 7 to 10 s each on one H200.", "r²SCAN single point, with a search for lower electronic states, in our DFT code, 9 runs (95 to 97 atoms): 13 to 18 s each on one H200.", "PBEsol single point, with a search for lower electronic states, in our DFT code, 9 runs (95 to 97 atoms): 11 to 16 s each on one H200.", "RPBE single point, with a search for lower electronic states, in our DFT code, 9 runs (95 to 97 atoms): 11 to 16 s each on one H200.", "r²SCAN vibrations in our DFT code, 8 runs (95 to 97 atoms): 11 to 336 s each on one H200.", "search for forms on a learned potential, 6 runs (95 to 97 atoms): 20 to 98 s each on 16 vCPUs (AMD EPYC, Intel Xeon).", "r²SCAN single points on proposed structures in our DFT code, 6 runs (95 to 97 atoms): 6 to 13 s each on one H200."]}